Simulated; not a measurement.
{"formula": "MnNiP4", "space_group": "P2/m", "property": "orbital make-up of the electronic states", "method": {"name": "r²SCAN, with Löwdin's projections of the states", "program": "our DFT code", "known_error": "In our tests on 61 crystals, our DFT code and VASP agreed within 0.05 eV on a centre and 1 point on a share nine times in ten, but another choice of orbitals often changes a share by 10 to 60% of itself, and typically moves a centre by 0.1 eV, or by 0.3 for an early metal's d and 0.7 for a metal's p."}, "notes": ["Our DFT code projects the states on free atoms' orbitals, made orthogonal by Löwdin's method, and our own script averages over energy, so counts and shares are approximate.", "A shell's centre is the mean energy of the middle 80% of its filled states, over all its element's atoms, and its marks are the means around their 10% and 90% points. Its count includes its share of the bonds, so a formally empty shell has one too.", "Energies are from the Fermi level, and states are counted down to −12 eV, or −17 for P 3p. A shell may have gaps between its marks, so its centre is a mean and needn't be a level. Weight in a distant band can pull a mark far out, and the centre too.", "Densities of states are of both spins, and are converged to about 5%, except beside narrow peaks and in dips. Those at the Fermi level are averaged over about 0.1 eV, so beside a steep edge they take in its tail.", "The rest of the states lies in shells that aren't named, such as most elements' outer s, or in no orbital, as between the atoms. Most metals' empty p shells aren't projected on, so their neighbours' counts and shares take in part of that weight."], "structure": {"cell": {"a": 4.907, "b": 2.84, "c": 5.644, "beta": 89.92}, "sites": [["Mn", "1a", 0, 0, 0], ["Ni", "1h", 0.5, 0.5, 0.5], ["P", "2m", 0.1682, 0, 0.6341], ["P", "2n", 0.3237, 0.5, 0.1235]], "relaxed_in": "r²SCAN", "starting_structure": "a guess, made by putting other elements into another crystal's structure, and relaxing or resizing it with learned potentials"}, "values": {"filled_shells": {"Mn 3d": {"electrons_per_atom": 6.1, "centre_eV": -1.91, "lower_mark_eV": -5.0, "upper_mark_eV": -0.5}, "Ni 3d": {"electrons_per_atom": 8.7, "centre_eV": -3.09, "lower_mark_eV": -4.9, "upper_mark_eV": -1.7}, "P 3p": {"electrons_per_atom": 3.4, "centre_eV": -4.27, "lower_mark_eV": -9.1, "upper_mark_eV": -1.4}}, "states_at_the_fermi_level_per_eV_per_atom": 0.1, "mean_states_per_eV_per_atom_in_ranges_from_the_fermi_level": {"−1.5 to 0 eV": 0.58, "−0.3 to 0 eV": 0.19, "0 to 0.3 eV": 0.1, "0 to 1.5 eV": 0.34}, "shares_at_the_fermi_level_percent": {"P 3p": 38, "Mn 3d": 35, "Ni 3d": 19, "the rest": 8}, "states_at_the_fermi_level_per_eV_per_atom_of_its_element": {"Mn 3d": 0.22, "Ni 3d": 0.12, "P 3p": 0.058}}, "ground_state": {"method": "r²SCAN", "program": "our DFT code", "energy_above_hull_meV_per_atom": 15, "magnetic_order": "none"}, "notes_on_the_results": {"notes": ["Within 1.5 eV of the Fermi level the density of states, per eV and atom and averaged over about 0.1 eV, is highest (0.79) at the lower end of that range. Within 1.5 eV of the Fermi level it is lowest (0.10) at +0.10 eV."]}, "run_times": {"this_property": ["Our DFT code, r²SCAN single point with density of states (6 atoms, 588 k-points, 3,864-point k-mesh for the density of states): 20 s on 16 vCPUs (AMD EPYC)."]}}